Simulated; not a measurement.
{"subject": "A substitution in water: the Si–O bond of SiH₂(GeH₃)–OH, attacked in water by OH⁻, with 3 further water molecules", "context": "The cluster is a free molecule that stands for one site of SiGe, with no lattice to hold it. The etchant is met in TMAH, KOH and ammonia baths. Clusters and etchants are crossed systematically, so this needn't be a workable etch, and one step's rate isn't a film's etch rate.", "cluster_smiles": "[GeH3][SiH2:1][OH:2]", "etchant_smiles": "[OH-:3]", "numbered_atoms": "1 is the centre, 2 leaves it, and 3 or an atom like it attacks. Protons on N, O, S and halogens are free to move, so the names are of the starting forms.", "total_charge": -1, "method": {"search": "A learned potential (OrbMol-v2), with a correction for the solvent that we fitted to DFT, searched at random for the complexes, intermediates and saddles, with protons passing directly or by way of the other molecules. It kept only paths on which the named etchant breaks the named bond, though a water may bind the centre too, and which leave the cluster's other bonds whole. So an attack by another of the molecules, on another bond or on a capping group may be faster. Most of that search ran on a quicker network that we taught to copy the potential, which then refined the lowest. All structures are closed shells, so no path by way of radicals, or of the solid's own electrons and holes, was searched.", "structures_and_vibrations": "B3LYP-D4 in PySCF, in a C-PCM continuum of water with SMD's radii (but at least 2 Å for metals), then converged the lowest candidates, followed each saddle downhill to both its ends by relaxations in short steps, and gave the vibrations, by differences of its forces. Its basis is def2-SVP on H to F, and def2-TZVP on heavier atoms without the main groups' f functions, with diffuse functions on N, chalcogens and halogens. Every structure, vibration and energy here is from DFT or beyond. ", "energies": "Final energies are single points by PySCF, in the def2-TZVPD basis with density fitting, in SMD's continuum of water at 25 °C, with SMD18's radii for Br and I and at least 2 Å for each metal. Elements past Kr have def2's scalar-relativistic core potentials, and there is no other relativity, no spin–orbit coupling and no counterpoise correction. The second continuum is C-PCM, with 1.2 times the van der Waals radii (1.32 Å for H, and at least 2.4 Å for metals) and no surface tensions. The values in a vacuum are on the same structures. There most ions with two or more negative charges don't bind their last electrons, which only the basis holds in. CCSD(T) is a composite estimate of its basis limit in a vacuum, with ωB97M-V's solvation energy added: Hartree–Fock in quadruple zeta, MP2's correlation extrapolated from triple and quadruple zeta (both by PySCF), and Psi4's DLPNO-CCSD(T) less its local MP2 in triple zeta, with its normal cut-offs, but for a tight one on pairs and looser ones on triples. The bases are jun-cc-pV(n+d)Z for H, B to F and Al to Cl, cc-pwCVnZ for the d block, and aug-cc-pwCVnZ less its highest diffuse shell for the heavier p block, with core potentials from Cu on. The d block's outer cores and the heavier p block's d shells are correlated, and other cores are frozen. On 14 small reactions of ours, the local approximation was 0.014 eV (0.6% of their mean size) from canonical CCSD(T) on average, and at most 0.04 eV (3%), and bound every complex a little too weakly.", "charges_and_bond_orders": "Charges, Wiberg's bond orders (both in intrinsic atomic orbitals) and frontier levels are ωB97M-V's in SMD. Atoms are numbered by their lines in that point's own structure, and angles are in degrees.", "free_energies": "A free energy adds to each method's energy the zero-point and thermal terms of a rigid rotor and harmonic oscillator, with Grimme's free-rotor entropy for soft modes, at 1 mol/L. Each state is the lowest arrangement that was found for it, with no symmetry number or entropy of conformers, so values are for one bond. Changes of conformer and of hydrogen bonds, the moves of protons away from an intermediate's centre or within the reactants' and products' complexes, and a metal's uptake of water are all taken to be fast.", "barriers_and_rates": "The barrier is the largest rise in free energy along the path, from the separate reactants, their complex, or any intermediate that is reached before that rise's top. B3LYP-D4, with estimated thermal terms, judges which minima off the path are so reached. But where such a minimum seemed deep enough to raise the barrier, and its way in lay within about 30 kJ/mol of that top, ωB97M-V at 25 °C settles it for all methods. Every method's barrier is along the path that is lowest by ωB97M-V, which needn't be its own lowest. Rates are Eyring's, with no tunnelling or recrossing. The continuum is that of pure water at 25 °C at every temperature, which is a rough stand-in for a hot or concentrated bath, and its own entropy is counted in the energy. Bringing molecules together costs a gas's entropy here, so a barrier from the separate reactants probably grows too fast with temperature, by roughly 15 kJ/mol in 100 K, and these rates give no reliable activation energy."}, "known_errors": "These calculations missed their check against measurements, in every method. On 31 measured rates of molecules in water, ωB97M-V's barriers are 13 kJ/mol (17%) off on average, which is over a hundredfold in rate. It orders 49 of 53 clearly different pairs of molecules' rates rightly, but its differences are about as far off as the measured ones are large. Against 19 etch rates of Si, Ge and their compounds, each taken as one site's barrier, it's 27 kJ/mol (30%) off, and orders only 16 of 21 clear pairs rightly, so it doesn't predict selectivities. Its 22 activation energies are 30 kJ/mol (51%) too low on average. No molecule tested an oxidation, fluoride's attack on Si, or any bond of Si or Ge but Si–O, and nothing tested HfO₂, ZrO₂, a low-k film or any III–V compound but AlN. For Si–O bonds, ωB97M-V's barriers are 13 kJ/mol (19%) too high on average for four methylsiloxanes with H₃O⁺ and OH⁻, but 30 (30%) too low against six etch rates of silica. Water's own path also runs in such a bath, so a barrier above water's doesn't mean that this etchant slows the step. In our own tests, three new searches in place of the one, with an earlier and less thorough way of following them up, moved 102 barriers by 4 kJ/mol (6%) on average, 13 of them by over 10, and by at most 26. Converging and vibrating the structures again in a triple-zeta basis on every atom moved 21 smaller cases' barriers by 1.2 kJ/mol (1.4%) on average, and by at most 4. The forces leave out the grid's response. Adding it, on a finer grid, moved 34 structures' free energies by 0.3 kJ/mol on average (0.4% of a typical barrier), and by at most 3.", "separate_reactants": {"about": "The zero of every level is the cluster alone at 1 mol/L, and the etchant together with its waters at 1 mol/L, each in the continuum.", "cluster": {"centre": "Si2", "centre's_charge": 0.92, "centre's_neighbours": [{"atoms": "Si2–O1", "group": "OH, which leaves", "length_ang": 1.669, "bond_order": 0.75, "charge": -0.91, "hydrogen_bonds_accepted": 0}, {"atoms": "Si2–Ge3", "group": "GeH₃", "length_ang": 2.392, "bond_order": 0.96, "charge": 0.18, "angle_from_the_leaving_atom": 112}, {"atoms": "Si2–H5", "group": "H", "length_ang": 1.482, "bond_order": 0.93, "charge": -0.16, "angle_from_the_leaving_atom": 105}, {"atoms": "Si2–H6", "group": "H", "length_ang": 1.488, "bond_order": 0.9, "charge": -0.18, "angle_from_the_leaving_atom": 110}], "highest_filled_eV": -9.682, "lowest_empty_eV": 0.951}, "etchant_with_its_waters": {"molecules": "OH⁻ + 3 H₂O", "highest_filled_eV": -9.85}}, "mechanism": "associative: the centre takes a new group, and the bond breaks afterwards", "lowest_path_found": [{"point": "the reactants' complex", "molecules": "GeSiH₅O⁻ + 4 H₂O", "free_energy_at_25_C_kJ_per_mol": {"ωB97M-V": -12.5, "PBE0-D3(BJ)": -14.2, "r²SCAN-D4": -17.2, "LC-ωPBE-D3(BJ)": -8.5, "CCSD(T)": -16.2, "ωB97M-V in C-PCM": -16.2}, "energy_without_thermal_terms_by_ωB97M-V_kJ_per_mol": -74.2, "centre": "Si2", "centre's_charge": 0.92, "centre's_neighbours": [{"atoms": "Si2–O3", "group": "O, which leaves", "length_ang": 1.614, "bond_order": 0.9, "charge": -1.03, "hydrogen_bonds_accepted": 3}, {"atoms": "Si2–Ge1", "group": "GeH₃", "length_ang": 2.403, "bond_order": 0.92, "charge": 0.13, "angle_from_the_leaving_atom": 112}, {"atoms": "Si2–H11", "group": "H", "length_ang": 1.498, "bond_order": 0.88, "charge": -0.2, "angle_from_the_leaving_atom": 113}, {"atoms": "Si2–H12", "group": "H", "length_ang": 1.498, "bond_order": 0.88, "charge": -0.2, "angle_from_the_leaving_atom": 113}]}, {"point": "saddle 1", "what": "Between the two ends of its descents, Si2–O6 forms.", "unstable_mode_per_cm": "64i", "that_mode_mostly_changes": ["Si2–O6"], "free_energy_at_25_C_kJ_per_mol": {"ωB97M-V": 43.2, "PBE0-D3(BJ)": 45.4, "r²SCAN-D4": 36.9, "LC-ωPBE-D3(BJ)": 50.6, "CCSD(T)": 49.3, "ωB97M-V in C-PCM": 35.1}, "energy_without_thermal_terms_by_ωB97M-V_kJ_per_mol": -27.9, "centre": "Si2", "centre's_charge": 0.92, "centre's_neighbours": [{"atoms": "Si2–O3", "group": "OH, which leaves", "length_ang": 1.659, "bond_order": 0.77, "charge": -0.93, "hydrogen_bonds_accepted": 0}, {"atoms": "Si2–Ge1", "group": "GeH₃", "length_ang": 2.387, "bond_order": 0.94, "charge": 0.17, "angle_from_the_leaving_atom": 116}, {"atoms": "Si2–O6", "group": "OH", "length_ang": 2.685, "bond_order": 0.1, "charge": -0.92, "hydrogen_bonds_accepted": 2, "angle_from_the_leaving_atom": 82}, {"atoms": "Si2–H11", "group": "H", "length_ang": 1.484, "bond_order": 0.89, "charge": -0.19, "angle_from_the_leaving_atom": 116}, {"atoms": "Si2–H12", "group": "H", "length_ang": 1.501, "bond_order": 0.87, "charge": -0.21, "angle_from_the_leaving_atom": 100}]}, {"point": "intermediate 1", "what": "an adduct", "molecules": "GeSiH₇O₂⁻ + 3 H₂O", "free_energy_at_25_C_kJ_per_mol": {"ωB97M-V": 3.0, "PBE0-D3(BJ)": 8.8, "r²SCAN-D4": 2.6, "LC-ωPBE-D3(BJ)": 20.0, "CCSD(T)": 2.3, "ωB97M-V in C-PCM": -6.8}, "energy_without_thermal_terms_by_ωB97M-V_kJ_per_mol": -67.0, "centre": "Si2", "centre's_charge": 1.12, "centre's_neighbours": [{"atoms": "Si2–O3", "group": "OH, which leaves", "length_ang": 1.696, "bond_order": 0.68, "charge": -0.88, "hydrogen_bonds_accepted": 1}, {"atoms": "Si2–Ge1", "group": "GeH₃", "length_ang": 2.649, "bond_order": 0.64, "charge": -0.1, "angle_from_the_leaving_atom": 92}, {"atoms": "Si2–O7", "group": "OH", "length_ang": 1.781, "bond_order": 0.5, "charge": -0.88, "hydrogen_bonds_accepted": 2, "angle_from_the_leaving_atom": 88}, {"atoms": "Si2–H11", "group": "H", "length_ang": 1.491, "bond_order": 0.85, "charge": -0.22, "angle_from_the_leaving_atom": 122}, {"atoms": "Si2–H12", "group": "H", "length_ang": 1.491, "bond_order": 0.84, "charge": -0.23, "angle_from_the_leaving_atom": 121}]}, {"point": "saddle 2", "what": "Between the two ends of its descents, Si2–O3 breaks and H14 moves from O4 to O3.", "unstable_mode_per_cm": "56i", "that_mode_mostly_changes": ["Si2–O3"], "free_energy_at_25_C_kJ_per_mol": {"ωB97M-V": 38.0, "PBE0-D3(BJ)": 41.7, "r²SCAN-D4": 34.3, "LC-ωPBE-D3(BJ)": 44.4, "CCSD(T)": 43.4, "ωB97M-V in C-PCM": 34.2}, "energy_without_thermal_terms_by_ωB97M-V_kJ_per_mol": -30.3, "centre": "Si2", "centre's_charge": 0.91, "centre's_neighbours": [{"atoms": "Si2–O3", "group": "OH, which leaves", "length_ang": 2.671, "bond_order": 0.1, "charge": -0.94, "hydrogen_bonds_accepted": 2}, {"atoms": "Si2–Ge1", "group": "GeH₃", "length_ang": 2.386, "bond_order": 0.95, "charge": 0.17, "angle_from_the_leaving_atom": 77}, {"atoms": "Si2–O4", "group": "OH", "length_ang": 1.671, "bond_order": 0.74, "charge": -0.91, "hydrogen_bonds_accepted": 0, "angle_from_the_leaving_atom": 75}, {"atoms": "Si2–H11", "group": "H", "length_ang": 1.498, "bond_order": 0.88, "charge": -0.2, "angle_from_the_leaving_atom": 175}, {"atoms": "Si2–H12", "group": "H", "length_ang": 1.484, "bond_order": 0.9, "charge": -0.18, "angle_from_the_leaving_atom": 77}]}, {"point": "the products' complex", "molecules": "GeSiH₅O⁻ + 4 H₂O", "free_energy_at_25_C_kJ_per_mol": {"ωB97M-V": -13.3, "PBE0-D3(BJ)": -15.1, "r²SCAN-D4": -18.1, "LC-ωPBE-D3(BJ)": -9.3, "CCSD(T)": -17.0, "ωB97M-V in C-PCM": -16.9}, "energy_without_thermal_terms_by_ωB97M-V_kJ_per_mol": -74.1, "centre": "Si2", "centre's_charge": 0.92, "centre's_neighbours": [{"atoms": "Si2–O3", "group": "OH₂, which leaves", "length_ang": 3.697, "bond_order": 0, "charge": -0.82, "hydrogen_bonds_accepted": 1}, {"atoms": "Si2–Ge1", "group": "GeH₃", "length_ang": 2.403, "bond_order": 0.92, "charge": 0.13}, {"atoms": "Si2–O6", "group": "O", "length_ang": 1.614, "bond_order": 0.9, "charge": -1.03, "hydrogen_bonds_accepted": 3}, {"atoms": "Si2–H11", "group": "H", "length_ang": 1.498, "bond_order": 0.88, "charge": -0.2}, {"atoms": "Si2–H12", "group": "H", "length_ang": 1.498, "bond_order": 0.88, "charge": -0.2}]}], "barrier": {"at_25_C_kJ_per_mol": {"ωB97M-V": 55.7, "PBE0-D3(BJ)": 59.6, "r²SCAN-D4": 54.1, "LC-ωPBE-D3(BJ)": 59.1, "CCSD(T)": 65.5, "ωB97M-V in C-PCM": 51.3}, "range_over_the_methods_kJ_per_mol": 14.2, "that_range_as_percent_of_ωB97M-V's_barrier": 26, "by_ωB97M-V_it_runs": "from the reactants' complex to saddle 1", "its_parts_by_ωB97M-V_kJ_per_mol": {"energy_in_a_vacuum": 37.1, "the_continuum": 9.1, "zero_point_energy": -0.3, "thermal_enthalpy": -6.2, "minus_T_times_entropy": 16.0}, "the_same_rise_by_the_structures'_B3LYP-D4_kJ_per_mol": 64.9}, "rates": [{"celsius": 25, "barrier_by_ωB97M-V_kJ_per_mol": 55.7, "log10_of_the_rate_per_second_with_1_mol_per_L_of_etchant": {"ωB97M-V": 3.0, "PBE0-D3(BJ)": 2.4, "r²SCAN-D4": 3.3, "LC-ωPBE-D3(BJ)": 2.4, "CCSD(T)": 1.3, "ωB97M-V in C-PCM": 3.8}, "log10_of_the_dilute_rate_constant_from_the_separate_reactants_by_ωB97M-V_L_per_mol_s": 5.2}, {"celsius": 80, "barrier_by_ωB97M-V_kJ_per_mol": 57.8, "log10_of_the_rate_per_second_with_1_mol_per_L_of_etchant": {"ωB97M-V": 4.3, "PBE0-D3(BJ)": 3.7, "r²SCAN-D4": 4.6, "LC-ωPBE-D3(BJ)": 3.7, "CCSD(T)": 2.9, "ωB97M-V in C-PCM": 5.0}}], "starts_in_the_search": 9740, "series": ["Si–OH, with H or GeH₃ on the centre, in which what changes is the number of GeH₃ groups on the centre", "SiH₂(GeH₃)–OH with each etchant"], "structures_ang": {"the separate cluster": ["O 0.333 -1.542 1.382", "Si -0.451 -0.952 0.032", "Ge 0.114 1.328 -0.421", "H 1.301 -1.498 1.406", "H -1.893 -1.094 0.346", "H -0.136 -1.789 -1.157", "H 1.632 1.480 -0.653", "H -0.284 2.247 0.753", "H -0.616 1.819 -1.689"], "the reactants' complex": ["Ge 2.113 -0.992 -1.938", "Si -0.268 -0.868 -1.634", "O -0.653 -0.333 -0.161", "O -2.228 1.736 0.230", "O 1.286 0.543 1.410", "O -1.557 -1.973 1.717", "O -0.328 2.763 2.030", "H 2.517 -1.411 -3.375", "H 2.807 0.366 -1.664", "H 2.775 -2.014 -0.982", "H -0.799 0.010 -2.725", "H -0.810 -2.235 -1.918", "H -1.660 0.921 0.054", "H -3.029 1.396 0.654", "H 2.030 0.768 0.830", "H 0.576 0.193 0.790", "H -0.833 -2.044 2.356", "H -1.204 -1.368 1.001", "H 0.331 2.047 1.886", "H -1.068 2.495 1.440"], "saddle 1": ["Ge 0.814 0.292 -2.533", "Si -0.105 -1.544 -1.315", "O 0.622 -1.905 0.131", "O 0.762 -0.463 2.520", "O 1.052 1.906 1.081", "O -0.888 0.638 0.039", "O -1.982 -0.349 2.112", "H 1.514 -0.160 -3.846", "H 1.892 1.037 -1.713", "H -0.246 1.335 -2.952", "H -1.589 -1.570 -1.315", "H 0.276 -2.766 -2.100", "H 0.606 -1.285 0.896", "H 0.996 0.412 2.131", "H 0.257 1.456 0.589", "H 1.790 1.854 0.456", "H -1.463 1.102 -0.582", "H -1.621 0.087 1.242", "H -0.221 -0.429 2.586", "H -2.467 0.351 2.573"], "intermediate 1": ["Ge -2.710 -1.356 1.785", "Si -0.844 -0.852 -0.027", "O -0.046 0.220 1.018", "O 3.052 -0.348 -0.417", "O 0.826 2.022 -2.116", "O 1.863 2.177 0.514", "O 0.419 -0.529 -1.240", "H -3.727 -2.370 1.128", "H -3.724 -0.267 2.318", "H -2.407 -2.118 3.135", "H -0.604 -2.324 0.004", "H -1.974 -0.395 -0.885", "H -0.493 0.337 1.867", "H 2.961 0.538 -0.019", "H 1.483 1.964 -2.827", "H 0.653 1.080 -1.852", "H 1.626 2.335 -0.424", "H 1.190 1.511 0.783", "H 2.132 -0.522 -0.731", "H 0.323 -1.102 -2.015"], "saddle 2": ["Ge 0.565 -1.273 2.399", "Si 1.748 0.233 0.976", "O -0.807 0.674 0.333", "O 1.654 -0.089 -0.661", "O -0.704 2.323 -1.624", "O -1.724 -1.402 -0.849", "O -0.812 -0.051 -3.138", "H -0.534 -0.575 3.231", "H 1.497 -1.989 3.414", "H -0.118 -2.388 1.575", "H 3.205 -0.027 1.204", "H 1.553 1.656 1.347", "H -1.249 0.974 1.139", "H 0.752 0.022 -1.003", "H 0.178 2.723 -1.602", "H -0.752 1.725 -0.786", "H -1.193 -2.147 -0.532", "H -1.393 -0.593 -0.305", "H -1.127 -0.629 -2.406", "H -0.740 0.832 -2.710"], "the products' complex": ["Ge 1.926 2.264 0.607", "Si -0.321 1.825 -0.123", "O 1.197 -1.438 0.723", "O -1.519 -1.151 -2.069", "O 0.425 -3.079 -1.431", "O -0.691 0.259 -0.011", "O -2.458 -0.621 1.759", "H 2.344 3.744 0.414", "H 2.965 1.410 -0.161", "H 2.131 1.943 2.108", "H -0.431 2.346 -1.523", "H -1.220 2.695 0.701", "H 0.500 -0.761 0.461", "H -1.239 -0.579 -1.288", "H -0.299 -2.488 -1.739", "H 0.791 -2.588 -0.662", "H 2.044 -0.993 0.569", "H -2.426 -1.425 -1.868", "H -1.937 -1.087 2.429", "H -1.781 -0.277 1.105"]}, "run_times": ["search by a learned potential (OrbMol-v2) plus a model of solvation, 2 runs (11 to 20 atoms): 298 to 1,157 s each on 16 vCPUs (AMD EPYC).", "convergence of saddles, with the descents to their ends, by B3LYP-D4 in C-PCM water, in PySCF, 2 runs (20 atoms): 353 to 528 s each on 8 vCPUs (AMD EPYC).", "relaxation of the lowest candidates by B3LYP-D4 in C-PCM water, in PySCF, 3 runs (20 atoms): 269 to 503 s each on 8 vCPUs (AMD EPYC).", "vibrations by B3LYP-D4 in C-PCM water, in PySCF, 5 runs (20 atoms): 307 to 623 s each on 16 vCPUs (AMD EPYC, Intel Xeon).", "search by a learned potential (OrbMol-v2) plus a model of solvation, 2 runs (3 to 9 atoms): 10 to 30 s each on 4 vCPUs (AMD EPYC).", "relaxation of the lowest candidates by B3LYP-D4 in C-PCM water, in PySCF, 3 runs (3 to 11 atoms): 17 to 108 s each on 4 vCPUs (AMD EPYC).", "vibrations by B3LYP-D4 in C-PCM water, in PySCF, 3 runs (3 to 11 atoms): 7 to 129 s each on 4 vCPUs (AMD EPYC).", "def2-TZVPD single points in PySCF, in four functionals in SMD water, and in ωB97M-V also in C-PCM and a vacuum, 8 runs (3 to 20 atoms): 18 to 403 s each on 4 vCPUs (AMD EPYC, Intel Xeon)."]}